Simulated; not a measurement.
{"series": "Wet etching by H₃O⁺ (hydrolysis), with no further water molecules: Si(OH)₃ bound to a bridging C", "what_changes": "the group that leaves", "about": "These values are gathered from the members' own records, and the series may have further members that aren't given here. A pair of members is compared in the methods that have both. The methods disagree on it if two put it in opposite orders, each by more than any stated margin, and it's otherwise too close to tell if one is within that margin. Signs are counted likewise. A percentage is null where the mean size is within the margin. Agreement between methods doesn't show that they're right.", "quantities": [{"quantity": "the free-energy barrier at 25 °C, in kJ/mol, as the largest rise from the separate reactants, their complex or an intermediate", "methods_and_checks": ["Each cluster is a free molecule, whose name gives the bond that breaks after a dash, or as atoms 1 and 2 of its SMILES, and one step's rate isn't a film's etch rate. The functionals' values are def2-TZVPD single points by PySCF 2.15.1, in SMD water unless another continuum is named, on B3LYP-D4's structures, which a learned potential proposed, and with B3LYP-D4's vibrations. Any CCSD(T) is Psi4 1.11's DLPNO, with MP2's correction to the basis limit and ωB97M-V's solvation. The separate reactants are the cluster alone, and the etchant with its waters, each at 1 mol/L but for water, which is pure. Every method's barrier is along the path whose top is the lowest found by ωB97M-V, though it may start from a minimum beside that path, and every method's highest free energy is on that same path, which needn't be the lowest by the other methods. These calculations missed their check against measurements. ωB97M-V's barriers are 13 kJ/mol (17%) off on average for molecules in water, and order 49 of 53 clearly different pairs rightly, but its differences are about as far off as the measured ones are large. Against films' etch rates it's 27 kJ/mol (30%) off for Si, Ge and their compounds, and 44 (54%) too low for metals' oxides. It orders only 24 of 35 clear pairs of films rightly, and wrongly makes nitride faster than silica in dilute HF, and Ge slower than Si in H₂O₂.", "The continuum alone hydrates a small ion too weakly, so with few waters the separate reactants lie too high, by tens of kJ/mol where there are none, and the levels above them are too low. The barrier can still be much higher, with so little water to carry a proton or hydrate the group that leaves.", "Water's own path also runs in such a bath, so a barrier above water's doesn't mean that this etchant slows the step."], "members": [{"member": "Si(OH)₃–CH₃", "note": "Direct. Its record lists a doubt.", "ωB97M-V": 128.9, "PBE0-D3(BJ)": 127.0, "r²SCAN-D4": 118.5, "LC-ωPBE-D3(BJ)": 129.2, "CCSD(T)": 134.1, "ωB97M-V in C-PCM": 127.5}, {"member": "Si(OH)₃–CH₂SiH₃", "note": "Direct.", "ωB97M-V": 123.9, "PBE0-D3(BJ)": 120.1, "r²SCAN-D4": 113.5, "LC-ωPBE-D3(BJ)": 122.2, "CCSD(T)": 129.0, "ωB97M-V in C-PCM": 116.5}], "agreement": {"margin": 4.0, "all methods": {"on_each_member's_sign": {"agree": 2, "disagree": 0}, "on_each_pair's_order": {"agree": 1, "disagree": 0}}, "PBE0-D3(BJ) against ωB97M-V": {"on_each_member's_sign": {"agree": 2, "disagree": 0}, "on_each_pair's_order": {"agree": 1, "disagree": 0}, "mean_difference": -2.85, "mean_absolute_difference_as_percent_of_the_mean_size": 2.3, "mean_absolute_difference_in_changes_between_members_as_percent_of_their_mean_size": 38.0}, "r²SCAN-D4 against ωB97M-V": {"on_each_member's_sign": {"agree": 2, "disagree": 0}, "on_each_pair's_order": {"agree": 1, "disagree": 0}, "mean_difference": -10.4, "mean_absolute_difference_as_percent_of_the_mean_size": 8.2, "mean_absolute_difference_in_changes_between_members_as_percent_of_their_mean_size": 0.0}, "LC-ωPBE-D3(BJ) against ωB97M-V": {"on_each_member's_sign": {"agree": 2, "disagree": 0}, "on_each_pair's_order": {"agree": 1, "disagree": 0}, "mean_difference": -0.7, "mean_absolute_difference_as_percent_of_the_mean_size": 0.8, "mean_absolute_difference_in_changes_between_members_as_percent_of_their_mean_size": 40.0}, "CCSD(T) against ωB97M-V": {"on_each_member's_sign": {"agree": 2, "disagree": 0}, "on_each_pair's_order": {"agree": 1, "disagree": 0}, "mean_difference": 5.15, "mean_absolute_difference_as_percent_of_the_mean_size": 4.1, "mean_absolute_difference_in_changes_between_members_as_percent_of_their_mean_size": 2.0}, "ωB97M-V in C-PCM against ωB97M-V": {"on_each_member's_sign": {"agree": 2, "disagree": 0}, "on_each_pair's_order": {"agree": 1, "disagree": 0}, "mean_difference": -4.4, "mean_absolute_difference_as_percent_of_the_mean_size": 3.5, "mean_absolute_difference_in_changes_between_members_as_percent_of_their_mean_size": 120.0}}}, {"quantity": "the path's highest free energy above the separate reactants at 25 °C, in kJ/mol", "methods_and_checks": ["Each cluster is a free molecule, whose name gives the bond that breaks after a dash, or as atoms 1 and 2 of its SMILES, and one step's rate isn't a film's etch rate. The functionals' values are def2-TZVPD single points by PySCF 2.15.1, in SMD water unless another continuum is named, on B3LYP-D4's structures, which a learned potential proposed, and with B3LYP-D4's vibrations. Any CCSD(T) is Psi4 1.11's DLPNO, with MP2's correction to the basis limit and ωB97M-V's solvation. The separate reactants are the cluster alone, and the etchant with its waters, each at 1 mol/L but for water, which is pure. Every method's barrier is along the path whose top is the lowest found by ωB97M-V, though it may start from a minimum beside that path, and every method's highest free energy is on that same path, which needn't be the lowest by the other methods. These calculations missed their check against measurements. ωB97M-V's barriers are 13 kJ/mol (17%) off on average for molecules in water, and order 49 of 53 clearly different pairs rightly, but its differences are about as far off as the measured ones are large. Against films' etch rates it's 27 kJ/mol (30%) off for Si, Ge and their compounds, and 44 (54%) too low for metals' oxides. It orders only 24 of 35 clear pairs of films rightly, and wrongly makes nitride faster than silica in dilute HF, and Ge slower than Si in H₂O₂.", "The continuum alone hydrates a small ion too weakly, so with few waters the separate reactants lie too high, by tens of kJ/mol where there are none, and the levels above them are too low. The barrier can still be much higher, with so little water to carry a proton or hydrate the group that leaves.", "Water's own path also runs in such a bath, so a barrier above water's doesn't mean that this etchant slows the step."], "members": [{"member": "Si(OH)₃–CH₃", "ωB97M-V": 123.2, "PBE0-D3(BJ)": 113.8, "r²SCAN-D4": 106.5, "LC-ωPBE-D3(BJ)": 120.4, "CCSD(T)": 132.0, "ωB97M-V in C-PCM": 108.6}, {"member": "Si(OH)₃–CH₂SiH₃", "ωB97M-V": 119.7, "PBE0-D3(BJ)": 107.4, "r²SCAN-D4": 103.4, "LC-ωPBE-D3(BJ)": 114.2, "CCSD(T)": 128.6, "ωB97M-V in C-PCM": 102.6}], "agreement": {"margin": 4.0, "all methods": {"on_each_member's_sign": {"agree": 2, "disagree": 0}, "on_each_pair's_order": {"agree": 0, "disagree": 0, "too_close_to_tell": 1}}, "PBE0-D3(BJ) against ωB97M-V": {"on_each_member's_sign": {"agree": 2, "disagree": 0}, "on_each_pair's_order": {"agree": 0, "disagree": 0, "too_close_to_tell": 1}, "mean_difference": -10.9, "mean_absolute_difference_as_percent_of_the_mean_size": 8.9, "mean_absolute_difference_in_changes_between_members_as_percent_of_their_mean_size": null}, "r²SCAN-D4 against ωB97M-V": {"on_each_member's_sign": {"agree": 2, "disagree": 0}, "on_each_pair's_order": {"agree": 0, "disagree": 0, "too_close_to_tell": 1}, "mean_difference": -16.5, "mean_absolute_difference_as_percent_of_the_mean_size": 13.6, "mean_absolute_difference_in_changes_between_members_as_percent_of_their_mean_size": null}, "LC-ωPBE-D3(BJ) against ωB97M-V": {"on_each_member's_sign": {"agree": 2, "disagree": 0}, "on_each_pair's_order": {"agree": 0, "disagree": 0, "too_close_to_tell": 1}, "mean_difference": -4.15, "mean_absolute_difference_as_percent_of_the_mean_size": 3.4, "mean_absolute_difference_in_changes_between_members_as_percent_of_their_mean_size": null}, "CCSD(T) against ωB97M-V": {"on_each_member's_sign": {"agree": 2, "disagree": 0}, "on_each_pair's_order": {"agree": 0, "disagree": 0, "too_close_to_tell": 1}, "mean_difference": 8.85, "mean_absolute_difference_as_percent_of_the_mean_size": 7.3, "mean_absolute_difference_in_changes_between_members_as_percent_of_their_mean_size": null}, "ωB97M-V in C-PCM against ωB97M-V": {"on_each_member's_sign": {"agree": 2, "disagree": 0}, "on_each_pair's_order": {"agree": 0, "disagree": 0, "too_close_to_tell": 1}, "mean_difference": -15.9, "mean_absolute_difference_as_percent_of_the_mean_size": 13.1, "mean_absolute_difference_in_changes_between_members_as_percent_of_their_mean_size": null}}}]}